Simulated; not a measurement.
{"formula": "Ca6Zn2N", "space_group": "P2_1/c", "property": "orbital make-up of the electronic states", "method": {"name": "r²SCAN, with Löwdin's projections of the states", "program": "our DFT code", "known_error": "In our tests on 61 crystals, our DFT code and VASP agreed within 0.05 eV on a centre and 1 point on a share nine times in ten, but another choice of orbitals often changes a share by 10 to 60% of itself, and typically moves a centre by 0.1 eV, or by 0.3 for an early metal's d and 0.7 for a metal's p."}, "notes": ["Our DFT code projects the states on free atoms' orbitals, made orthogonal by Löwdin's method, and our own script averages over energy, so counts and shares are approximate."], "caution": "The crystal's structure or ground state is in some doubt; see the notes after the results.", "values": {"filled_shells": null, "shares_at_the_fermi_level_percent": null}, "structure": {"cell": {"a": 6.978, "b": 7.278, "c": 12.012, "beta": 124.5}, "sites": [["Ca", "4e", 0.1482, 0.0163, 0.2352], ["Ca", "4e", 0.2235, 0.7218, 0.0432], ["Ca", "4e", 0.3241, 0.1854, 0.0424], ["Zn", "4e", 0.27, 0.065, 0.7494], ["N", "2a", 0, 0, 0]], "relaxed_in": "r²SCAN", "starting_structure": "a guess, made by putting other elements into a known structure and scaling its cell"}, "ground_state": {"method": "r²SCAN", "program": "our DFT code", "energy_above_hull_meV_per_atom": 8, "magnetic_order": "ferromagnetic", "kind_of_order_is_decided_in_this_method": false}, "notes_on_the_results": {"notes": ["A run for this analysis departs from the ground state's: a moment differs by 0.46 μB. So one of the two isn't converged, or they are in different states. For that reason its figures, which follow, don't count as the crystal's values. Filled states per atom, of the shells that this analysis covers, with their centre, and in brackets their mean energies around the 10% and the 90% mark: Zn 3d, 10.0 electrons at −7.18 eV (−7.22 to −7.14); N 2p, 5.0 electrons at −2.77 eV (−3.02 to −1.59). Energies are from the Fermi level, and states are counted down to −12 eV, or −17 for Zn 3d. A shell may have gaps between its marks, and a little weight in a distant band can pull either one far out.", "A run for this analysis departs from the ground state's: a moment differs by 0.46 μB. So one of the two isn't converged, or they are in different states. For that reason its figures, which follow, don't count as the crystal's values. States at the Fermi level, per eV and per atom of each element: Ca 3d 0.576, Zn 3d 0.004 and N 2p 0.072. So the states there are 59% Ca 3d, 1% N 2p and 39% in other orbitals. The d shell of Ca is wide enough to take in part of its neighbours' states, so its share can be too high. All the states, of both spins, per eV and atom: 0.647 at the Fermi level. Below it they average 0.661 over 0.3 eV and 0.544 over 1.5 eV, and above it 0.810 and 0.621. Within 1.5 eV of the Fermi level, and averaged over about 0.1 eV, that density is highest (1.05) at +1.35 eV. It is lowest (0.022) at +0.85 eV.", "The remaining notes are on the crystal's structure and ground state.", "The magnetic order is undecided, since the lowest states are too close to rank with confidence. DFT often gives a metal weak moments that the real one lacks, so this one's may not be real."]}, "run_times": {"this_property": ["Our DFT code, r²SCAN single point with density of states, 4 runs (18 atoms, 630-point k-mesh for the density of states, spin-polarised): from 7.8 min (100 k-points) to 12 min (384 k-points) on 16 vCPUs (Intel Xeon), summing to 38 min.", "Of these, the runs added for the analysis of the shells (methods run: r²SCAN) used 4.8 vCPU-hours.", "Of these, the runs added for the analysis of the Fermi level (methods run: r²SCAN) used 5.3 vCPU-hours.", "A calculation may also rest on runs that weren't added for it."]}}